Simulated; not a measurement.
{"material": "Fd-3m PrMg₂(110) on Ia-3d Y₃Al₅O₁₂(110)", "family": "metals on semiconductors and insulators", "design": {"substrate": "Y3Al5O12", "film": "PrMg2", "fit": 1}, "method": "One abrupt interface between two stoichiometric slabs in vacuum, at 0 K, with the film strained to the substrate. Indices are on the axes of each space group's standard setting. Each crystal was relaxed beforehand in r²SCAN+rVV10 in VASP. The learned potential PET-MAD ranked its faces and endings, and with D3 chose the arrangement, and but for magnetic metals and some other magnets set the film's thinning and inner displacements and each slab's far face, which DFT holds as they are. r²SCAN+rVV10 in our DFT code (PAW, 480 eV, dipole correction) relaxed up to 6 Å on each side of the interface, and the same atoms of each slab alone, for up to three pairs of endings. The values are those of the pair with the highest work of separation less the cost of its two cuts, which is the potential's less what the bare slabs gain in DFT. That pair's bare substrate is then looked up in a table, made once beforehand, of the slabs that this library's calculations relaxed for the same cut of that face. The lowest in the same cell and on the same k-mesh is taken, unless one on another mesh, or in a smaller cell that tiles this one, is clearly lower. Any with more paired anions is passed over. The table's slab is run as it stands, in this cell and on this k-mesh, and here it's 0.26 J/m² lower than the search's own. So the work of separation, the substrate's bare levels and the dipole are that slab's. The bare film is the search's own, and may not be its lowest. The field that carries the joined cell's band edges to the interface is still fitted with the search's own slab. Band edges are those of the unstrained bulk crystals in HSE06, plus any spin–orbit shift, lined up by the atoms' potentials in each slab's middle, and followed to the interface along any field there. The spin–orbit shifts of Y₃Al₅O₁₂ are from r²SCAN in VASP.", "check_against_measurements": {"summary": "The barriers were compared with published measurements on 249 pairs, whatever face was measured and with a pair's two barriers related by its measured gap, and were 0.45 eV off for electrons and 0.53 for holes (root mean square), with the largest misses on wide gaps. Their differences between two substrates under one metal beat predicting none, though for electrons only narrowly without the gaps of over 5 eV, but those between two metals on one substrate didn't: they were 0.44 eV off against 0.38, though 70% of those measured at 0.2 eV or more had the right sign. The works were compared with those of 62 pairs, mostly from liquid drops on ceramics or glass and then raised by 28% (the median by which the solid metals' calculated surface energies exceed their liquids' measured surface tensions), and were 0.76 J/m² too high on average, most of all on nitrides, SiC and diamond, and their differences were worse than predicting none (1.04 against 0.54 J/m²). The dipole is unchecked. Where two metals' barriers were calculated to differ by 0.65 eV or more, the measured difference was typically a third of that, so a ranking of metals is the calculation's, and may not hold in real contacts. The 25 electron barriers that were calculated at 0.6 eV or less, with 1.5 eV or more for holes, were 0.5 eV too low on average. About a fifth of the library was added after this comparison: most of its magnets, ordered alloys and semimetals, every crystal of over 24 atoms, and those with Pr, Nd or a noble gas. Eleven electron barriers with those metals, seven of them Cr's, were then 0.77 eV off, or 0.43 without Cr on BN, which was 2.2 eV too low. Three more were stopped unfinished.", "properties": {"electron barrier": {"bar": "missed, with an error in a change of substrate of 0.63 eV, against a bar of 0.40 and 1.31 for predicting no change", "least_change_taken_as_resolved": "0.65 eV"}, "hole barrier": {"bar": "missed, with an error in a change of substrate of 0.80 eV, against a bar of 0.40 and 1.71 for predicting no change", "least_change_taken_as_resolved": "0.8 eV"}}, "failed": {"a barrier's change between two metals on one substrate": "an error of 0.44 eV, against a bar of 0.40 and 0.38 for predicting no change", "work of separation": "an error in a change of 1.04 J/m², against a bar of 0.45 and 0.54 for predicting no change"}}, "known_limit": "Against measurements of liquid metals on crystals with a gap, this method's works of separation did worse than predicting no change. They are those of ideal, clean faces, and can be many times the measured ones, above all on diamond, SiC and nitrides.", "warnings": ["The 4f electrons of Pr are held in the core, as for a trivalent atom, by pslibrary's PAW files with an added f projector that was set by agreement with VASP.", "Only those faces of Y₃Al₅O₁₂ that have small cells were tried, so it may have one of lower energy.", "Nothing tests how far the two crystals would react in time, or whether this interface could be grown. Other faces, endings or oxygen contents can give very different values."], "caution": "Some of these results are doubtful; see the notes after them.", "substrate": {"formula": "Y3Al5O12", "space_group": "Ia-3d", "lattice_lengths_A": [11.98, 11.98, 11.98], "face": "(110)", "cells_in_the_ending": 1, "outer_planes_before_relaxing": "O, YAl at 0.4 Å, O₃ at 1.0 Å, Y₂Al₂O₄ at 1.6 Å (the cut goes through a plane of O₄, and leaves it partly filled, with O)", "on_the_relaxed_bare_face": "each element's outermost atom lies at a depth of 0.0 Å for O, 0.6 Å for Y and 0.7 Å for Al", "hse06_gap_eV": 6.25, "r2scan_rvv10_gap_without_spin_orbit_coupling_eV": 5.06, "spin_orbit_coupling_included": true, "bare_ionisation_energy_eV": 7.45, "bare_electron_affinity_eV": 1.2}, "film": {"formula": "PrMg2", "space_group": "Fd-3m", "lattice_lengths_A": [8.689, 8.689, 8.689], "face": "(110)", "cells_in_the_ending": 1, "outer_planes_before_relaxing": "Pr₂Mg₂, Mg₂ at 1.5 Å", "on_the_relaxed_bare_face": "each element's outermost atom lies at a depth of 0.0 Å for Mg and 0.1 Å for Pr", "note": "The lattice lengths are the unstrained crystal's, and the bare levels the strained film's.", "bare_work_function_eV": 3.3}, "fit": "2 cells of PrMg₂(110) on 1 of Y₃Al₅O₁₂(110), with [1-12] along [1-1-1], in 101.5 Å² and 248 atoms; the film is strained by −2.5% and −2.5% in the plane and +2.0% along its normal", "values": {"electron_barrier_eV": 1.43, "hole_barrier_eV": 4.82, "work_of_separation_J_per_m2": 2.13, "shortest_distance_across_A": 1.96, "interface_dipole_eV": 0.67}, "standard_errors": {}, "definitions": {"electron_barrier_eV": "The substrate's conduction edge less the Fermi level.", "hole_barrier_eV": "The Fermi level less the substrate's valence edge.", "work_of_separation_J_per_m2": "The energy to part the interface into two relaxed slabs, with the film still strained.", "shortest_distance_across_A": "The shortest distance between an atom of the substrate and one of the film.", "interface_dipole_eV": "How far joining raises the film's levels against the substrate's, from where a common vacuum level puts them."}, "search": ["the learned potential PET-MAD, with D3's dispersion, relaxed 32 placings of 3 pairs of endings, and has a work of separation of 2.34 J/m² for this one, against its own bare slabs", "Y₃Al₅O₁₂ ends, before relaxing and in one cell of its face, in O, YAl at 0.4 Å, O₃ at 1.0 Å, Y₂Al₂O₄ at 1.6 Å (the cut goes through a plane of O₄, and leaves it partly filled, with O)", "PrMg₂ ends, before relaxing and in one cell of its face, in Pr₂Mg₂, Mg₂ at 1.5 Å", "the potential has no spin, and was given La in place of Pr"], "other_endings": ["with PrMg₂ ending in Mg, Pr₂Mg₂ at 1.5 Å (the cut goes through a plane of Mg₂, and leaves it partly filled, with Mg), the search's own cells rank 0.37 J/m² behind in the same DFT, and that pair was taken no further", "with PrMg₂ ending in Mg₂, Pr₂Mg₂ at 1.5 Å, the search's own cells rank 0.41 J/m² behind in the same DFT, and that pair was taken no further"], "bonding": "shortest distance across 1.96 Å (Mg–O, the film's atom first); contacts within 1.17 times their covalent radii and 0.7 Å of both atoms' shortest: Mg–O 5.9 per nm² at 1.96–2.37 Å, Pr–O 5.9 per nm² at 2.28–2.69 Å, Mg–Al 1.0 per nm² at 3.02 Å, Pr–Al 1.0 per nm² at 3.10 Å, Mg–Y 2.0 per nm² at 3.45–3.46 Å", "structure": {"cell_A": [[10.375, 0.0, 0.0], [-3.458, 9.782, 0.0], [0.0, 0.0, 48.0]], "symbols": "O Y Al O O O Y Y Al Al O O O O O O O O Al Al Al Al O O O O O O O O Y Y Al Al O O O O Y Y Al Al O O O O Y Y Al Al O O O O O O O O Al Al Al Al O O O O O O O O Y Y Al Al O O O O Y Y Al Al O O O O Y Y Al Al O O O O O O O O Al Al Al Al O O O O O O O O Y Y Al Al O O O O Y Y Al Al O O O O Y Y Al Al O O O O O O O O Al Al Al Al O O O O O O O O Y Y Al Al O O O O Y Y Al Al O O O O Y Y Al Al O O O O O O O O Al Al Al Al O O O O O O O O Y Y Al Al O O O Y Al O Mg Mg Pr Pr Mg Mg Mg Mg Pr Pr Mg Mg Mg Mg Pr Pr Mg Mg Mg Mg Pr Pr Mg Mg Mg Mg Pr Pr Mg Mg Mg Mg Pr Pr Mg Mg Mg Mg Pr Pr Mg Mg Mg Mg Pr Pr Mg Mg", "substrate_atoms": 200, "positions_from_the_learned_potential_A": [[2.89, 2.3, 7.16], [6.27, 4.74, 7.52], [4.39, 2.21, 7.93], [6.03, 1.92, 7.26], [2.37, 5.06, 7.94], [-0.4, 4.88, 7.87], [1.13, 3.18, 8.03], [0.95, 6.58, 8.35], [4.17, 7.96, 8.56], [7.53, 1.71, 8.25], [9.15, 1.07, 8.16], [2.61, 8.51, 8.27], [7.46, 6.0, 8.61], [4.8, 3.78, 8.69], [4.73, 6.34, 8.5], [7.62, 3.45, 8.7], [0.26, 8.62, 9.23], [1.24, 1.22, 9.24], [10.16, 0.24, 9.45], [-1.57, 4.86, 9.29], [3.47, 4.93, 9.37], [1.76, 9.61, 9.49], [6.73, 1.01, 9.71], [5.3, 8.72, 9.62], [2.34, 3.56, 10.06], [-0.52, 6.25, 10.12], [-0.54, 3.62, 10.25], [2.37, 6.26, 10.22], [-2.57, 8.49, 10.31], [4.19, 1.4, 9.72], [6.21, 6.73, 10.35], [6.19, 3.14, 10.51], [2.49, 1.82, 10.28], [-0.86, 7.96, 10.38], [4.67, 4.9, 10.93], [7.5, 4.93, 10.96], [2.14, 9.02, 11.18], [9.82, 0.8, 11.16], [0.88, 4.87, 11.46], [7.76, 0.02, 11.6], [2.6, 7.35, 11.57], [9.49, 2.49, 11.52], [4.29, 7.56, 11.98], [7.8, 2.3, 11.99], [-0.49, 8.42, 12.1], [2.28, 1.38, 12.01], [4.28, 0.58, 12.61], [-2.61, 9.16, 12.53], [7.79, 5.51, 12.58], [4.31, 4.3, 12.54], [5.27, 2.79, 12.57], [6.8, 6.98, 12.6], [0.14, 3.12, 12.8], [1.59, 6.66, 12.8], [-0.89, 5.78, 12.95], [2.62, 4.0, 12.95], [5.65, 9.19, 13.47], [6.45, 0.59, 13.47], [6.92, 2.45, 13.63], [1.73, 2.45, 13.63], [5.19, 7.34, 13.63], [-0.0, 7.34, 13.63], [4.72, 5.48, 13.8], [7.38, 4.3, 13.8], [0.89, 8.89, 14.32], [0.84, 0.89, 14.32], [3.32, 1.77, 14.47], [-1.59, 8.01, 14.47], [8.51, 2.06, 14.63], [3.6, 7.72, 14.63], [-0.86, 4.28, 14.69], [2.59, 5.5, 14.69], [2.59, 9.17, 14.69], [9.51, 0.61, 14.69], [0.47, 6.26, 15.16], [1.26, 3.52, 15.16], [6.08, 7.16, 15.32], [6.02, 2.62, 15.32], [2.59, -0.0, 15.75], [6.05, 4.89, 15.75], [7.78, 7.34, 15.75], [4.32, 2.45, 15.75], [8.18, 5.67, 16.18], [3.92, 4.11, 16.18], [9.21, 0.08, 16.35], [2.9, 9.7, 16.35], [4.32, 7.95, 16.81], [7.78, 1.83, 16.81], [0.86, 3.06, 16.81], [0.86, 6.72, 16.81], [2.57, 6.26, 16.87], [-0.84, 3.52, 16.87], [4.02, 1.28, 17.04], [-2.29, 8.51, 17.04], [1.17, 1.36, 17.18], [0.56, 8.42, 17.18], [7.05, 3.83, 17.7], [5.05, 5.95, 17.7], [3.46, 4.89, 17.87], [5.19, -0.0, 17.87], [0.0, 0.0, 17.87], [-1.73, 4.89, 17.87], [-0.14, 5.95, 18.04], [1.87, 3.83, 18.04], [5.75, 8.42, 18.56], [6.35, 1.36, 18.56], [2.9, 8.51, 18.7], [9.21, 1.28, 18.7], [4.35, 3.52, 18.87], [7.75, 6.26, 18.87], [2.59, 1.83, 18.93], [-0.86, 7.95, 18.93], [6.05, 6.72, 18.93], [6.05, 3.06, 18.93], [-2.29, 9.7, 19.39], [4.02, 0.08, 19.39], [-1.26, 4.11, 19.56], [2.99, 5.67, 19.56], [4.32, 9.78, 19.99], [0.86, 4.89, 19.99], [-0.86, 2.45, 19.99], [2.59, 7.34, 19.99], [0.84, 2.62, 20.42], [0.89, 7.16, 20.42], [6.45, 3.52, 20.59], [5.65, 6.26, 20.59], [7.78, 5.5, 21.05], [4.32, 4.28, 21.05], [4.32, 0.61, 21.05], [-2.59, 9.17, 21.05], [-1.59, 7.72, 21.11], [3.32, 2.06, 21.11], [3.6, 8.01, 21.27], [8.51, 1.77, 21.27], [6.02, 0.89, 21.42], [6.08, 8.89, 21.42], [2.2, 4.3, 21.94], [-0.47, 5.48, 21.94], [-0.0, 7.34, 22.11], [5.19, 7.34, 22.11], [1.73, 2.45, 22.11], [6.92, 2.45, 22.11], [1.26, 0.59, 22.27], [0.47, 9.19, 22.27], [7.82, 4.0, 22.82], [4.29, 5.78, 22.81], [6.78, 6.66, 22.94], [5.32, 3.12, 22.93], [1.6, 6.96, 23.15], [0.14, 2.83, 23.13], [2.6, 9.16, 23.14], [9.5, 0.62, 23.14], [-0.85, 4.29, 23.17], [2.59, 5.5, 23.18], [7.37, 1.36, 23.61], [4.71, 8.41, 23.64], [2.61, 2.28, 23.79], [-0.87, 7.51, 23.81], [6.06, 4.88, 24.21], [-0.88, 9.78, 24.18], [4.31, 2.47, 24.21], [-2.57, 7.33, 24.2], [4.68, 0.79, 24.61], [-2.98, 8.98, 24.65], [2.3, 4.99, 24.86], [-0.52, 4.82, 24.84], [0.92, 3.02, 25.27], [0.86, 6.75, 25.34], [4.3, 7.9, 25.27], [7.78, 1.83, 25.25], [9.47, 1.34, 25.33], [2.61, 8.42, 25.4], [7.53, 6.15, 25.48], [4.64, 3.6, 25.51], [4.67, 6.23, 25.63], [7.48, 3.51, 25.65], [0.13, 8.75, 26.19], [1.63, 1.06, 26.19], [-3.38, 9.74, 26.32], [-1.7, 4.86, 26.32], [3.5, 4.91, 26.36], [5.08, 0.08, 26.25], [6.71, 1.02, 26.43], [5.34, 8.64, 26.49], [2.38, 3.51, 27.09], [-0.55, 6.25, 27.18], [-0.48, 3.61, 27.15], [2.32, 6.12, 27.34], [-2.55, 8.37, 27.41], [4.38, 1.37, 27.47], [6.22, 6.65, 27.34], [6.08, 3.12, 27.48], [2.6, 1.78, 27.57], [-0.79, 8.06, 27.61], [4.74, 4.87, 27.82], [7.54, 4.94, 27.81], [9.87, 0.75, 27.91], [7.77, 0.01, 28.07], [-0.73, 2.43, 28.46], [7.85, 2.19, 28.62], [6.06, 3.24, 40.84], [0.72, 3.36, 40.84], [1.62, 6.4, 39.31], [-1.76, 5.09, 39.3], [1.65, 0.85, 39.32], [3.39, 3.29, 39.31], [0.78, 3.31, 37.75], [6.0, 3.29, 37.75], [3.37, 1.49, 36.19], [3.42, 5.11, 36.19], [-0.07, 5.75, 36.18], [8.58, 3.3, 36.18], [5.97, 3.33, 34.64], [0.87, 3.29, 34.6], [1.61, 6.23, 32.84], [8.55, 5.04, 33.07], [1.77, 0.8, 32.94], [3.33, 3.25, 32.93], [0.66, 3.12, 30.99], [5.9, 3.57, 31.55], [4.32, 0.67, 29.91], [3.57, 4.93, 29.74], [0.96, 4.79, 27.85], [7.8, 1.9, 30.58], [-0.86, 8.13, 40.84], [4.18, 8.26, 40.84], [8.54, 1.51, 39.31], [5.16, 0.2, 39.3], [5.11, 5.74, 39.32], [6.85, 8.18, 39.31], [4.24, 8.2, 37.75], [-0.92, 8.18, 37.75], [6.82, 6.38, 36.19], [-0.04, 0.22, 36.19], [6.85, 0.86, 36.18], [1.66, 8.19, 36.18], [-0.87, 8.17, 34.62], [4.2, 8.19, 34.59], [8.77, 1.37, 33.42], [5.18, 0.38, 33.11], [4.94, 5.79, 33.18], [6.89, 8.19, 33.16], [6.2, 6.74, 30.76], [-0.74, 7.97, 31.58], [-1.53, 5.35, 29.68], [-2.78, 9.53, 29.73], [3.88, 8.5, 31.14], [1.82, 7.48, 28.82]], "relaxed_positions_A": [[2.89, 2.3, 7.16], [6.27, 4.74, 7.52], [4.39, 2.21, 7.93], [6.03, 1.92, 7.26], [2.37, 5.06, 7.94], [-0.4, 4.88, 7.87], [1.13, 3.18, 8.03], [0.95, 6.58, 8.35], [4.17, 7.96, 8.56], [7.53, 1.71, 8.25], [9.15, 1.07, 8.16], [2.61, 8.51, 8.27], [7.46, 6.0, 8.61], [4.8, 3.78, 8.69], [4.73, 6.34, 8.5], [7.62, 3.45, 8.7], [0.26, 8.62, 9.23], [1.24, 1.22, 9.24], [10.16, 0.24, 9.45], [-1.57, 4.86, 9.29], [3.47, 4.93, 9.37], [1.76, 9.61, 9.49], [6.73, 1.01, 9.71], [5.3, 8.72, 9.62], [2.34, 3.56, 10.06], [-0.52, 6.25, 10.12], [-0.54, 3.62, 10.25], [2.37, 6.26, 10.22], [-2.57, 8.49, 10.31], [4.19, 1.4, 9.72], [6.21, 6.73, 10.35], [6.19, 3.14, 10.51], [2.49, 1.82, 10.28], [-0.86, 7.96, 10.38], [4.67, 4.9, 10.93], [7.5, 4.93, 10.96], [2.14, 9.02, 11.18], [9.82, 0.8, 11.16], [0.88, 4.87, 11.46], [7.76, 0.02, 11.6], [2.6, 7.35, 11.57], [9.49, 2.49, 11.52], [4.29, 7.56, 11.98], [7.8, 2.3, 11.99], [-0.49, 8.42, 12.1], [2.28, 1.38, 12.01], [4.28, 0.58, 12.61], [-2.61, 9.16, 12.53], [7.79, 5.51, 12.58], [4.31, 4.3, 12.54], [5.27, 2.79, 12.57], [6.8, 6.98, 12.6], [0.14, 3.12, 12.8], [1.59, 6.66, 12.8], [-0.89, 5.78, 12.95], [2.62, 4.0, 12.95], [5.65, 9.19, 13.47], [6.45, 0.59, 13.47], [6.92, 2.45, 13.63], [1.73, 2.45, 13.63], [5.19, 7.34, 13.63], [0.0, 7.34, 13.63], [4.72, 5.48, 13.8], [7.38, 4.3, 13.8], [0.89, 8.89, 14.32], [0.84, 0.89, 14.32], [3.32, 1.77, 14.47], [-1.59, 8.01, 14.47], [8.51, 2.06, 14.63], [3.6, 7.72, 14.63], [-0.86, 4.28, 14.69], [2.59, 5.5, 14.69], [2.59, 9.17, 14.69], [9.51, 0.61, 14.69], [0.47, 6.26, 15.16], [1.26, 3.52, 15.16], [6.08, 7.16, 15.32], [6.02, 2.62, 15.32], [2.59, 0.0, 15.75], [6.05, 4.89, 15.75], [7.78, 7.34, 15.75], [4.32, 2.45, 15.75], [8.18, 5.67, 16.18], [3.92, 4.11, 16.18], [9.21, 0.08, 16.35], [2.9, 9.7, 16.35], [4.32, 7.95, 16.81], [7.78, 1.83, 16.81], [0.86, 3.06, 16.81], [0.86, 6.72, 16.81], [2.57, 6.26, 16.87], [-0.84, 3.52, 16.87], [4.02, 1.28, 17.04], [-2.29, 8.51, 17.04], [1.17, 1.36, 17.18], [0.56, 8.42, 17.18], [7.05, 3.83, 17.7], [5.05, 5.95, 17.7], [3.46, 4.89, 17.87], [5.19, 0.0, 17.87], [0.0, 0.0, 17.87], [-1.73, 4.89, 17.87], [-0.14, 5.95, 18.04], [1.87, 3.83, 18.04], [5.75, 8.42, 18.56], [6.35, 1.36, 18.56], [2.9, 8.51, 18.7], [9.21, 1.28, 18.7], [4.35, 3.52, 18.87], [7.75, 6.26, 18.87], [2.59, 1.83, 18.93], [-0.86, 7.95, 18.93], [6.05, 6.72, 18.93], [6.05, 3.06, 18.93], [-2.29, 9.7, 19.39], [4.02, 0.08, 19.39], [-1.26, 4.11, 19.56], [2.99, 5.67, 19.56], [4.32, 9.78, 19.99], [0.86, 4.89, 19.99], [-0.86, 2.45, 19.99], [2.59, 7.34, 19.99], [0.84, 2.62, 20.42], [0.89, 7.16, 20.42], [6.45, 3.52, 20.59], [5.65, 6.26, 20.59], [7.78, 5.5, 21.05], [4.32, 4.28, 21.05], [4.32, 0.61, 21.05], [-2.59, 9.17, 21.05], [-1.59, 7.72, 21.11], [3.32, 2.06, 21.11], [3.6, 8.01, 21.27], [8.51, 1.77, 21.27], [6.02, 0.89, 21.42], [6.08, 8.89, 21.42], [2.2, 4.3, 21.94], [-0.47, 5.48, 21.94], [0.0, 7.34, 22.11], [5.19, 7.34, 22.11], [1.73, 2.45, 22.11], [6.92, 2.45, 22.11], [1.26, 0.59, 22.27], [0.47, 9.19, 22.27], [7.82, 4.0, 22.8], [4.29, 5.78, 22.79], [6.78, 6.66, 22.93], [5.32, 3.13, 22.92], [1.59, 6.96, 23.15], [0.14, 2.83, 23.12], [2.59, 9.16, 23.16], [9.51, 0.62, 23.16], [-0.85, 4.29, 23.19], [2.59, 5.5, 23.18], [7.38, 1.37, 23.61], [4.71, 8.41, 23.63], [2.62, 2.27, 23.78], [-0.88, 7.52, 23.79], [6.06, 4.88, 24.22], [-0.87, 9.78, 24.2], [4.32, 2.47, 24.21], [-2.58, 7.33, 24.2], [4.7, 0.79, 24.6], [-2.99, 8.99, 24.64], [2.31, 4.96, 24.85], [-0.52, 4.83, 24.84], [0.95, 3.03, 25.29], [0.88, 6.73, 25.38], [4.32, 7.91, 25.28], [7.78, 1.84, 25.26], [9.48, 1.35, 25.33], [2.62, 8.42, 25.4], [7.52, 6.16, 25.48], [4.65, 3.6, 25.51], [4.67, 6.24, 25.62], [7.49, 3.52, 25.64], [0.14, 8.75, 26.17], [1.64, 1.06, 26.16], [-3.38, 9.76, 26.32], [-1.7, 4.88, 26.32], [3.5, 4.91, 26.37], [5.1, 0.09, 26.24], [6.72, 1.02, 26.42], [5.35, 8.66, 26.5], [2.41, 3.47, 27.12], [-0.59, 6.3, 27.2], [-0.45, 3.64, 27.13], [2.27, 6.09, 27.25], [-2.56, 8.4, 27.39], [4.39, 1.36, 27.42], [6.21, 6.65, 27.35], [6.06, 3.13, 27.47], [2.62, 1.72, 27.57], [-0.8, 8.11, 27.59], [4.73, 4.89, 27.82], [7.53, 4.95, 27.8], [9.9, 0.79, 27.92], [7.78, 0.02, 28.09], [-0.76, 2.48, 28.44], [7.83, 2.2, 28.57], [5.91, 3.23, 40.99], [0.57, 3.36, 40.99], [1.47, 6.39, 39.45], [-1.91, 5.09, 39.45], [1.51, 0.85, 39.47], [3.24, 3.29, 39.46], [0.64, 3.31, 37.9], [5.85, 3.29, 37.9], [3.22, 1.49, 36.34], [3.27, 5.11, 36.34], [-0.22, 5.74, 36.33], [8.43, 3.29, 36.33], [5.8, 3.34, 34.8], [0.68, 3.29, 34.71], [1.51, 6.27, 32.91], [8.32, 5.1, 33.31], [1.59, 0.84, 33.04], [3.19, 3.3, 33.08], [0.47, 3.2, 31.11], [5.81, 3.45, 31.71], [4.3, 0.57, 29.91], [3.6, 4.78, 29.8], [1.02, 4.72, 27.95], [7.82, 2.07, 30.52], [-1.01, 8.12, 40.99], [4.03, 8.25, 40.99], [8.39, 1.5, 39.45], [5.01, 0.2, 39.45], [4.97, 5.74, 39.47], [6.7, 8.18, 39.46], [4.09, 8.2, 37.9], [-1.06, 8.18, 37.9], [6.68, 6.38, 36.34], [-0.19, 0.22, 36.34], [6.7, 0.85, 36.33], [1.52, 8.18, 36.33], [-1.05, 8.17, 34.78], [4.07, 8.19, 34.72], [8.52, 1.4, 33.42], [4.97, 0.33, 33.4], [4.81, 5.8, 33.22], [6.69, 8.24, 33.28], [6.18, 6.79, 30.8], [-0.9, 7.99, 31.77], [-1.49, 5.49, 29.6], [-2.72, 9.58, 29.69], [3.81, 8.55, 31.27], [1.96, 7.43, 28.79]], "largest_force_eV_per_A": 0.09}, "notes_on_the_results": {"warnings": ["Y₃Al₅O₁₂'s bare levels, and so the dipole, are those of its partly filled plane, and may be far from a real surface's. So may the line-up, where the crystals hardly bond.", "The joined cell has rearranged, moving an atom of Mg in PrMg₂ by 2.7 Å, and another search could end elsewhere.", "The crystals have begun to react or mix, and the values include that. These atoms have lost at least half of their shortest bonds to their own crystal, and are bonded to the other: 2 Mg of PrMg₂ (from Mg to O).", "Alone, the slab of Y₃Al₅O₁₂ has rearranged, moving an atom of O by 2.8 Å. Its bare levels are that slab's, and the work is measured against it.", "In the joined cell, through much of the slab of PrMg₂, some distances between neighbours have changed by about 0.5 Å beyond any strain, so it may no longer have the structure that is named.", "The method joins the film to the table's slab again only where under 0.5 J/m² of work is left, so this joined cell is the search's own, and may not be the lowest. A lower one would have a higher work, and could have another line-up and dipole.", "The comparison with measurements had each search's own bare slabs and joined cell, so it doesn't test a work that is found this way."]}, "run_times": ["structure search with the learned potential PET-MAD and D3 (248 atoms): 1,655 s on 16 vCPUs (AMD EPYC).", "r²SCAN+rVV10 potentials and edges of a bulk crystal in our DFT code (80 atoms): 13 s on 16 vCPUs (AMD EPYC).", "HSE06 band edges of a bulk crystal in our DFT code (80 atoms): 28 s on 60 vCPUs (AMD EPYC).", "r²SCAN+rVV10 relaxation of a slab in our DFT code, 8 runs (48 to 248 atoms): 64 to 2,065 s each on 16 vCPUs (AMD EPYC).", "r²SCAN+rVV10 single point of a slab in our DFT code, 3 runs (248 atoms): 301 to 536 s each on 60 vCPUs (AMD EPYC, Intel Xeon).", "r²SCAN+rVV10 single point of a slab in our DFT code, 4 runs (48 to 200 atoms): 58 to 379 s each on 16 vCPUs (AMD EPYC, Intel Xeon).", "r²SCAN+rVV10 single point of the table's slab in our DFT code (200 atoms): 424 s on 16 vCPUs (Intel Xeon).", "HSE06 band edges of Y₃Al₅O₁₂, at listed points and over the zone, in our DFT code (80 atoms): 61 s on 16 vCPUs (AMD EPYC)."]}